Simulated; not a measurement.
{"subject": "Diffusion of N along the coincidence interface of Ru(0001) with N-terminated WC-type TaN(0001)", "series": ["Solutes and the host's own atoms diffusing along the coincidence interface of Ru(0001) with N-terminated WC-type TaN(0001), in which the moving element changes", "Diffusion of N along interfaces of Ru (hcp), in which the liner or cap changes"], "method": "Plane-wave PAW r²SCAN, at a cutoff of 510 eV, with no spin–orbit coupling, zero-point energy, tunnelling or entropy. The periodic cell has 187 sites and one defect, 10.8 Å from its images. Its size is fixed, as are the atoms at its second interface, 12.3 Å away through the Ru and 10.0 Å on the other side. The perfect crystal's cell has 96 sites, and meshes that are about as dense. A learned potential proposed the defect's forms and the hops between them, some of several atoms at once, from 4.5 Å into the Ru, where heights are negative, to 1.0 Å beyond the interface. The guest wasn't tried on the sites of the TaN or inside that, where it may lie lower. An optimiser of ours then relaxed on r²SCAN's forces the forms that might be lowest, and the forms and saddles of the lowest routes, aiming at 0.03 eV/Å, on 4 k-points and with a Gaussian smearing of 0.25 eV. Those runs had no spin. Hops in which atoms pass from site to site in a ring round the cell were left out. Each relaxed hop was traced from end to end, in steps that move no atom by more than about 1 Å, so a short one may have no points but its ends and its top. No frequencies were calculated. Each energy is a single point on 25 k-points, with a search for lower electronic states, extrapolated from a smearing of 0.15 eV. There the program solves a few k-points and interpolates to the rest, and the search's trials take a coarser mesh. The other methods are such single points on r²SCAN's deciding structures, on 25 k-points, scaled to their own volume of Ru: PBEsol (480 eV, lengths × 0.9954) and RPBE (480 eV, lengths × 1.0116). Lengths, charges and moments are r²SCAN's. A route is a chain of hops that carries N on without end, at least partly along the named direction, and its migration barrier is its highest point over that defect's lowest form. Each activation energy counts from the lowest state in its own cell, so where the interface binds the mover it can have a higher one than the crystal and still carry more. An activation energy adds the cost of forming that defect from the lowest state of N in the same cell, with the host's atoms taken from or given to the perfect crystal. N was made to travel only as an interstitial.", "known_errors": "In random cases without a gap, a second search, twice as hard and on another potential, changed the easiest direction's value by 0.03 eV on average (2% of the mean value), and by over 0.1 eV in 4 of 32, and the other direction's by 0.02 eV on average (1% of the mean value), and by over 0.1 eV in 3 of 32. In tests, mostly of metals' grain boundaries, a new search in a cell of about twice the area changed the easiest direction's value by 0.15 eV on average (8% of the mean value), and by over 0.1 eV in 7 of 12, and the other direction's by 0.13 eV on average (6% of the mean value), and by over 0.1 eV in 3 of 11. One ordered boundary or interface at 0 K isn't a real one, which is more disordered and has many routes.", "lab_check": "This sort missed its lab check, of activation energies along wires' interfaces. Differences between liners or caps were off by 0.39 eV, or 128% of their measured size. Real liners and caps are often amorphous, and ours are crystals.", "clean_interface": {"method": "r²SCAN", "surface_cells_of_wire_and_partner": [16, 13], "angle_between_their_shortest_lattice_vectors_deg": 13.9, "wire_strain_percent": 0, "partner_principal_strains_percent": [2.2, 2.2], "wire_thickness_A": 12.3, "partner_thickness_A": 10.0, "wire_atoms_in_a_full_layer": 16, "wire_atoms_added_at_the_interface": 0, "wires_outer_layers": [{"atoms": 16, "spacing_from_the_partners_first_layer_A": 1.81}], "pairs_across_the_interface": {"Ru-N": {"shortest_A": 1.97, "within_2.6_A": {"pairs_per_nm2": 18.7, "mean_A": 2.11}}, "Ru-Ta": {"shortest_A": 2.98, "within_3.79_A": {"pairs_per_nm2": 35.5, "mean_A": 3.43}}}, "work_of_separation_J_m2": 3.05, "work_of_parting_one_layer_within_the_wire_J_m2": 5.81, "found_by": "learned potentials' searches over translations and the number of the wire's atoms, with the lowest forms relaxed in r²SCAN. The orientation and termination were chosen, and the interface was kept sharp."}, "in_the_perfect_crystal": [{"defect": "N on a site", "searched": {"PET-MAD": {"starts": 7, "forms": 3}, "r²SCAN": {"forms": 1}}, "forms": [{"form": "A", "N": {"neighbours_A": {"Ru": [1.98, 1.98, 1.98, 1.98, 2.05]}, "next_atom_beyond_those_A": 3.24, "Voronoi_volume_A3": 11.2, "from_the_nearest_Ru_site_A": 1.76, "Bader_charge_e": -1.04}, "over_the_lowest_form_eV": {"r²SCAN": 0.0}}], "lowest_form_over_the_lowest_state_of_N_here_eV": {"r²SCAN": 1.59, "PBEsol": 1.79, "RPBE": 1.47}}, {"defect": "N as an interstitial", "searched": {"PET-MAD": {"starts": 23, "forms": 2, "paths": 15}, "r²SCAN": {"forms": 2, "paths": 2, "further_tops_looked_at": 1}}, "forms": [{"form": "A", "N": {"neighbours_A": {"Ru": [2.01, 2.01, 2.01, 2.01, 2.01, 2.01]}, "next_atom_beyond_those_A": 3.35, "Voronoi_volume_A3": 8.1, "Bader_charge_e": -1.13}, "over_the_lowest_form_eV": {"r²SCAN": 0.0}}], "lowest_form_over_the_lowest_state_of_N_here_eV": {"r²SCAN": 0.0, "PBEsol": 0.0, "RPBE": 0.0}, "main_hops": [{"hop": 1, "between_forms": ["A", "A"], "atoms_that_move_A": [["N", 2.13]], "N_at_the_top": {"neighbours_A": {"Ru": [1.81, 1.82, 1.82]}, "next_atom_beyond_those_A": 2.66, "Voronoi_volume_A3": 9.3, "Bader_charge_e": -0.94}, "top_over_its_two_ends_eV": {"r²SCAN": [1.01, 1.01]}, "top_over_the_lowest_form_eV": {"r²SCAN": 1.01}}], "lowest_route_in_any_direction": {"hops_in_a_repeat": 2, "repeat_A": 4.26, "highest_hop": 1, "migration_barrier_eV": {"r²SCAN": 1.01, "PBEsol": 1.06, "RPBE": 0.88}}}], "at_the_interface": [{"defect": "N on a site", "searched": {"PET-MAD": {"starts": 28, "forms": 16}, "r²SCAN": {"forms": 4}}, "forms": [{"form": "A", "N": {"height_A": -1.81, "neighbours_A": {"Ru": [1.93, 1.94, 1.95]}, "next_atom_beyond_those_A": 2.81, "Voronoi_volume_A3": 12.4, "from_the_nearest_Ru_site_A": 0.89, "Bader_charge_e": -0.88}, "over_the_lowest_form_eV": {"r²SCAN": 0.0}}], "lowest_form_over_the_lowest_state_of_N_here_eV": {"r²SCAN": 0.0, "PBEsol": 0.0, "RPBE": 0.0}}, {"defect": "N as an interstitial", "searched": {"PET-MAD": {"starts": 167, "forms": 58, "paths": 448}, "r²SCAN": {"forms": 12, "paths": 11, "further_tops_looked_at": 12}}, "forms": [{"form": "A", "N": {"height_A": -2.09, "neighbours_A": {"Ru": [1.87, 1.9, 1.9, 1.91]}, "next_atom_beyond_those_A": 2.91, "Voronoi_volume_A3": 9.7, "Bader_charge_e": -0.96}, "atoms_between_sites": ["N", "Ru"], "host_atoms_well_off_their_sites": 1, "over_the_lowest_form_eV": {"r²SCAN": 0.0}}, {"form": "B", "N": {"height_A": -1.65, "neighbours_A": {"Ru": [1.96, 1.96, 1.96, 2.09, 2.09, 2.1]}, "next_atom_beyond_those_A": 3.08, "Voronoi_volume_A3": 8.4, "Bader_charge_e": -1.08}, "over_the_lowest_form_eV": {"r²SCAN": 0.03}}, {"form": "C", "N": {"height_A": -1.4, "neighbours_A": {"Ru": [1.87, 1.88, 1.89, 1.91]}, "next_atom_beyond_those_A": 2.58, "Voronoi_volume_A3": 9.7, "Bader_charge_e": -0.98}, "over_the_lowest_form_eV": {"r²SCAN": 0.19}}, {"form": "D", "N": {"height_A": -1.53, "neighbours_A": {"Ru": [1.88, 1.98, 1.99, 2.02, 2.06]}, "next_atom_beyond_those_A": 2.52, "Voronoi_volume_A3": 8.8, "Bader_charge_e": -1.04}, "over_the_lowest_form_eV": {"r²SCAN": 0.24}}, {"form": "E", "N": {"height_A": -1.65, "neighbours_A": {"Ru": [1.94, 1.96, 1.97, 2.06, 2.12, 2.13]}, "next_atom_beyond_those_A": 2.64, "Voronoi_volume_A3": 8.2, "Bader_charge_e": -1.11}, "over_the_lowest_form_eV": {"r²SCAN": 0.3}}, {"form": "F", "N": {"height_A": -1.66, "neighbours_A": {"Ru": [1.94, 1.95, 1.96, 2.05, 2.09, 2.17]}, "next_atom_beyond_those_A": 2.79, "Voronoi_volume_A3": 8.3, "Bader_charge_e": -1.1}, "over_the_lowest_form_eV": {"r²SCAN": 0.33}}, {"form": "G", "N": {"height_A": -1.23, "neighbours_A": {"Ru": [1.89, 1.91, 1.92, 1.93]}, "next_atom_beyond_those_A": 2.65, "Voronoi_volume_A3": 9.8, "Bader_charge_e": -0.98}, "over_the_lowest_form_eV": {"r²SCAN": 0.38}}], "lowest_form_over_the_lowest_state_of_N_here_eV": {"r²SCAN": 0.34, "PBEsol": 0.06, "RPBE": 0.37}, "main_hops": [{"hop": 1, "between_forms": ["C", "F"], "atoms_that_move_A": [["N", 1.57]], "N_at_the_top": {"height_A": -1.44, "neighbours_A": {"Ru": [1.85, 1.86, 1.89]}, "next_atom_beyond_those_A": 2.31, "Voronoi_volume_A3": 9.2, "Bader_charge_e": -1.01}, "top_over_its_two_ends_eV": {"r²SCAN": [0.79, 0.65]}, "top_over_the_lowest_form_eV": {"r²SCAN": 0.98}}, {"hop": 2, "between_forms": ["E", "G"], "atoms_that_move_A": [["N", 1.3]], "N_at_the_top": {"height_A": -1.45, "neighbours_A": {"Ru": [1.87, 1.89, 1.89]}, "next_atom_beyond_those_A": 2.39, "Voronoi_volume_A3": 9.3, "Bader_charge_e": -1.0}, "top_over_its_two_ends_eV": {"r²SCAN": [0.69, 0.62]}, "top_over_the_lowest_form_eV": {"r²SCAN": 0.99}}, {"hop": 3, "between_forms": ["F", "A"], "atoms_that_move_A": [["N", 1.52]], "N_at_the_top": {"height_A": -1.83, "neighbours_A": {"Ru": [1.85, 1.89, 1.92]}, "next_atom_beyond_those_A": 2.18, "Voronoi_volume_A3": 9.3, "Bader_charge_e": -1.0}, "top_over_its_two_ends_eV": {"r²SCAN": [0.78, 1.1]}, "top_over_the_lowest_form_eV": {"r²SCAN": 1.1}}, {"hop": 4, "between_forms": ["D", "C"], "atoms_that_move_A": [["N", 1.54]], "N_at_the_top": {"height_A": -1.4, "neighbours_A": {"Ru": [1.86, 1.87, 1.91]}, "next_atom_beyond_those_A": 2.28, "Voronoi_volume_A3": 9.4, "Bader_charge_e": -0.98}, "top_over_its_two_ends_eV": {"r²SCAN": [0.87, 0.93]}, "top_over_the_lowest_form_eV": {"r²SCAN": 1.12}}], "lowest_route_along_[2-1-10]": {"hops_in_a_repeat": 14, "repeat_A": {"[2-1-10]": 5.41, "[01-10]": 9.37}, "highest_hop": 4, "migration_barrier_eV": {"r²SCAN": 1.12, "PBEsol": 1.32, "RPBE": 1.1}}, "lowest_route_along_[01-10]": {"hops_in_a_repeat": 14, "repeat_A": {"[2-1-10]": 5.41, "[01-10]": 9.37}, "highest_hop": 4, "migration_barrier_eV": {"r²SCAN": 1.12, "PBEsol": 1.32, "RPBE": 1.1}}}], "result": {"in the perfect crystal": {"carried_in_r²SCAN_by": "N as an interstitial", "activation_energy_eV": {"r²SCAN": 1.01, "PBEsol": 1.06, "RPBE": 0.88}}, "along [2-1-10]": {"carried_in_r²SCAN_by": "N as an interstitial", "activation_energy_eV": {"r²SCAN": 1.46, "PBEsol": 1.39, "RPBE": 1.47}}, "along [01-10]": {"carried_in_r²SCAN_by": "N as an interstitial", "activation_energy_eV": {"r²SCAN": 1.46, "PBEsol": 1.39, "RPBE": 1.47}}, "segregation_energy_eV_negative_if_bound": {"r²SCAN": -0.78, "PBEsol": -0.58, "RPBE": -0.84}, "easiest_top_over_the_lowest_state_in_the_perfect_crystal_eV": {"r²SCAN": 0.68, "PBEsol": 0.81, "RPBE": 0.63}, "easiest_direction_less_the_perfect_crystal_eV": {"r²SCAN": 0.45, "PBEsol": 0.32, "RPBE": 0.59}, "agreement": "The methods agree on the sign. In r²SCAN, PBEsol and RPBE the activation energy is higher along the interface. They span 0.27 eV, or 46% of the largest.", "with_the_segregation_energy_counted": {"about": "That difference plus the segregation energy is the change in the activation energy of the flux of N, while it's dilute and in equilibrium with the perfect crystal. A strongly bound one soon fills its sites, and then gains less.", "easiest_direction_less_the_perfect_crystal_eV": {"r²SCAN": -0.33, "PBEsol": -0.26, "RPBE": -0.25}, "agreement": "The methods agree on the sign. In r²SCAN, PBEsol and RPBE that flux has a lower activation energy along the interface. They span 0.08 eV, or 24% of the largest."}, "log10_rates": {"about": "The common logarithm of (kT/h) exp(−E/kT), per second, with that activation energy as E. The prefactor is assumed, and entropies and correlation are left out, so it may be off by a few powers of ten.", "at_100_C": {"easiest direction": {"r²SCAN": -6.8, "PBEsol": -5.9, "RPBE": -7.0, "spread": 1.1}, "perfect crystal": {"r²SCAN": -0.8, "PBEsol": -1.4, "RPBE": 1.0, "spread": 2.4}}, "at_400_C": {"easiest direction": {"r²SCAN": 2.2, "PBEsol": 2.7, "RPBE": 2.1, "spread": 0.6}, "perfect crystal": {"r²SCAN": 5.6, "PBEsol": 5.2, "RPBE": 6.6, "spread": 1.4}}}}, "structures": {"of": "N as an interstitial, at the interface, relaxed in r²SCAN", "cell_A": [[10.8172, 0.0, 0.0], [-5.4086, 9.368, 0.0], [-5.4086, 3.1227, 22.3276]], "interface_at_z_A": 11.16, "symbols": "Ru Ru Ru Ru Ru Ru Ru Ru Ru Ru Ru Ru Ru Ru Ru Ru Ta Ta Ta Ta Ta Ta Ta Ta Ta Ta Ta Ta Ta N N N N N N N N N N N N N Ru Ru Ru Ru Ru Ru Ru Ru Ru Ru Ru Ru Ru Ru Ru Ru Ru Ru Ru Ru Ru Ru Ru Ru Ru Ru Ru Ru Ru Ru Ru Ru Ru Ru Ru Ru Ru Ru Ru Ru Ru Ru Ru Ru Ru Ru Ru Ru Ru Ru Ru Ru Ru Ru Ru Ru Ru Ru Ru Ru Ru Ru Ru Ru Ru Ru Ru Ru Ru Ru Ru Ru Ru Ru Ru Ru Ru Ru Ru Ru N N N N N N N N N N N N N Ta Ta Ta Ta Ta Ta Ta Ta Ta Ta Ta Ta Ta N N N N N N N N N N N N N Ta Ta Ta Ta Ta Ta Ta Ta Ta Ta Ta Ta Ta N N N N N N N N N N N N N N", "lowest_form_A": [[3.92, 3.11, 22.01], [2.55, 5.54, 21.94], [1.13, 7.89, 22.0], [-0.23, 10.15, 21.94], [-4.21, 3.13, 22.05], [-5.6, 5.44, 22.06], [-6.99, 7.84, 22.0], [-8.3, 10.2, 22.0], [-1.51, 3.24, 22.06], [-2.92, 5.52, 22.1], [-4.34, 7.84, 22.05], [-5.66, 10.25, 21.94], [1.16, 3.28, 22.01], [-0.2, 5.6, 22.05], [-1.64, 7.88, 22.06], [-3.02, 10.18, 22.01], [-6.67, 8.16, 19.03], [-4.58, 6.02, 19.01], [-3.72, 8.9, 19.03], [-2.51, 3.83, 19.01], [-1.65, 6.72, 19.01], [-0.82, 9.62, 19.02], [-5.82, 11.03, 19.02], [0.41, 4.53, 19.03], [1.24, 7.45, 19.03], [-8.73, 10.32, 19.03], [-2.92, 11.77, 19.06], [3.3, 5.28, 19.02], [5.38, 3.14, 19.03], [-4.97, 7.68, 20.16], [-2.92, 5.52, 20.11], [-2.04, 8.37, 20.16], [-0.89, 3.34, 20.16], [-0.02, 6.23, 20.16], [0.83, 9.14, 20.27], [-4.19, 10.52, 20.27], [2.05, 4.13, 20.27], [2.89, 6.96, 20.27], [-7.06, 9.83, 20.27], [-1.19, 11.28, 20.27], [-5.82, 4.86, 20.16], [-9.16, 12.03, 20.16], [7.93, 0.83, 1.75], [6.59, 3.16, 1.75], [5.21, 5.51, 1.75], [3.85, 7.85, 1.74], [-0.21, 0.82, 1.78], [-1.55, 3.18, 1.75], [-2.9, 5.52, 1.73], [-4.28, 7.84, 1.76], [2.5, 0.83, 1.79], [1.16, 3.18, 1.8], [-0.2, 5.54, 1.76], [-1.55, 7.86, 1.75], [5.22, 0.83, 1.78], [3.86, 3.17, 1.8], [2.5, 5.53, 1.78], [1.15, 7.87, 1.75], [3.88, 9.4, 3.9], [7.94, 2.38, 3.87], [6.58, 4.72, 3.86], [5.22, 7.06, 3.88], [-4.24, 9.41, 3.9], [-0.18, 2.38, 3.88], [-1.53, 4.73, 3.86], [-2.89, 7.07, 3.85], [-1.53, 9.42, 3.89], [2.52, 2.39, 3.92], [1.17, 4.73, 3.9], [-0.18, 7.08, 3.87], [1.18, 9.42, 3.9], [5.23, 2.39, 3.88], [3.87, 4.73, 3.89], [2.52, 7.07, 3.9], [2.55, 10.18, 6.04], [6.61, 3.16, 6.03], [5.25, 5.5, 6.03], [3.89, 7.84, 6.03], [-5.59, 10.19, 6.04], [-1.51, 3.16, 6.03], [-2.87, 5.5, 6.01], [-4.22, 7.82, 6.03], [-2.87, 10.18, 6.01], [1.17, 3.17, 6.05], [-0.17, 5.51, 6.03], [-1.51, 7.82, 6.02], [-0.14, 10.19, 6.03], [3.91, 3.17, 6.04], [2.54, 5.51, 6.04], [1.2, 7.84, 6.03], [3.92, 9.39, 8.19], [7.98, 2.37, 8.15], [6.61, 4.71, 8.13], [5.26, 7.05, 8.16], [-4.29, 9.36, 8.13], [-0.15, 2.37, 8.18], [-1.5, 4.72, 8.14], [-2.85, 7.04, 8.14], [-1.42, 9.35, 8.1], [2.56, 2.45, 8.13], [1.21, 4.72, 8.19], [-0.13, 7.06, 8.16], [1.22, 9.39, 8.18], [5.28, 2.37, 8.16], [3.9, 4.72, 8.17], [2.56, 7.06, 8.19], [2.64, 10.2, 10.26], [6.7, 3.1, 10.2], [5.26, 5.39, 10.22], [3.94, 7.78, 10.27], [-5.55, 10.25, 10.36], [-1.42, 3.21, 10.21], [-2.87, 5.5, 10.18], [-4.28, 7.77, 10.24], [-2.78, 10.12, 10.95], [1.26, 3.22, 10.26], [-0.16, 5.57, 10.22], [-1.56, 7.81, 10.22], [-0.07, 10.16, 10.26], [4.0, 3.06, 10.23], [2.57, 5.46, 10.32], [1.18, 7.85, 10.3], [-4.99, 7.72, 12.12], [-2.94, 5.55, 12.16], [-2.11, 8.41, 12.1], [-0.93, 3.35, 12.14], [-0.04, 6.21, 12.11], [0.76, 9.14, 12.0], [-4.31, 10.56, 12.12], [2.01, 4.1, 12.04], [2.86, 6.97, 11.96], [-7.12, 9.86, 12.02], [4.1, 2.02, 12.05], [4.96, 4.88, 12.13], [6.98, 2.7, 12.13], [-6.71, 8.18, 13.24], [-4.61, 6.04, 13.26], [-3.78, 8.9, 13.32], [-2.56, 3.85, 13.28], [-1.67, 6.73, 13.26], [-0.87, 9.64, 13.27], [-5.91, 11.05, 13.3], [0.38, 4.55, 13.27], [1.21, 7.47, 13.24], [2.02, 10.34, 13.24], [2.44, 2.42, 13.29], [3.26, 5.31, 13.25], [5.35, 3.17, 13.28], [-5.03, 7.7, 14.75], [-2.94, 5.54, 14.76], [-2.09, 8.43, 14.76], [-0.87, 3.36, 14.76], [-0.02, 6.25, 14.74], [0.8, 9.14, 14.72], [-4.19, 10.57, 14.78], [2.04, 4.1, 14.75], [2.87, 6.98, 14.71], [-7.12, 9.85, 14.73], [-1.29, 11.31, 14.75], [4.95, 4.82, 14.75], [-3.79, 2.65, 14.75], [-6.69, 8.17, 16.14], [-4.61, 6.02, 16.14], [-3.76, 8.9, 16.16], [-2.52, 3.85, 16.14], [-1.68, 6.74, 16.14], [-0.85, 9.62, 16.14], [-5.85, 11.05, 16.16], [0.39, 4.57, 16.15], [1.22, 7.45, 16.14], [2.05, 10.33, 16.14], [2.47, 2.41, 16.16], [3.3, 5.29, 16.14], [5.38, 3.13, 16.15], [-5.01, 7.69, 17.54], [-2.93, 5.53, 17.52], [-2.08, 8.42, 17.54], [-0.85, 3.35, 17.54], [-0.01, 6.25, 17.54], [0.82, 9.14, 17.56], [-4.17, 10.57, 17.57], [2.06, 4.08, 17.57], [2.88, 6.97, 17.56], [-7.09, 9.84, 17.56], [-1.27, 11.3, 17.57], [4.96, 4.82, 17.54], [-3.76, 2.64, 17.54], [2.56, 0.79, 9.07]], "top_of_the_easiest_route_A": [[3.92, 3.11, 22.01], [2.55, 5.54, 21.94], [1.13, 7.89, 22.0], [-0.23, 10.15, 21.94], [-4.21, 3.13, 22.05], [-5.6, 5.44, 22.06], [-6.99, 7.84, 22.0], [-8.3, 10.2, 22.0], [-1.51, 3.24, 22.06], [-2.92, 5.52, 22.1], [-4.34, 7.84, 22.05], [-5.66, 10.25, 21.94], [1.16, 3.28, 22.01], [-0.2, 5.6, 22.05], [-1.64, 7.88, 22.06], [-3.02, 10.18, 22.01], [-6.67, 8.16, 19.03], [-4.58, 6.02, 19.01], [-3.72, 8.9, 19.03], [-2.51, 3.83, 19.01], [-1.65, 6.72, 19.01], [-0.82, 9.62, 19.02], [-5.82, 11.03, 19.02], [0.41, 4.53, 19.03], [1.24, 7.45, 19.03], [-8.73, 10.32, 19.03], [-2.92, 11.77, 19.06], [3.3, 5.28, 19.02], [5.38, 3.14, 19.03], [-4.97, 7.68, 20.16], [-2.92, 5.52, 20.11], [-2.04, 8.37, 20.16], [-0.89, 3.34, 20.16], [-0.02, 6.23, 20.16], [0.83, 9.14, 20.27], [-4.19, 10.52, 20.27], [2.05, 4.13, 20.27], [2.89, 6.96, 20.27], [-7.06, 9.83, 20.27], [-1.19, 11.28, 20.27], [-5.82, 4.86, 20.16], [-9.16, 12.03, 20.16], [7.92, 0.83, 1.74], [6.58, 3.17, 1.75], [5.2, 5.52, 1.75], [3.84, 7.85, 1.75], [-0.22, 0.82, 1.78], [-1.56, 3.18, 1.74], [-2.92, 5.52, 1.73], [-4.29, 7.84, 1.76], [2.49, 0.83, 1.79], [1.15, 3.18, 1.79], [-0.21, 5.55, 1.76], [-1.56, 7.86, 1.75], [5.21, 0.83, 1.78], [3.85, 3.17, 1.79], [2.49, 5.53, 1.78], [1.14, 7.88, 1.74], [3.85, 9.41, 3.9], [7.92, 2.38, 3.87], [6.56, 4.73, 3.86], [5.19, 7.07, 3.89], [-4.26, 9.42, 3.9], [-0.2, 2.38, 3.89], [-1.56, 4.74, 3.85], [-2.92, 7.08, 3.86], [-1.56, 9.42, 3.89], [2.51, 2.39, 3.9], [1.14, 4.73, 3.89], [-0.21, 7.09, 3.88], [1.16, 9.42, 3.89], [5.21, 2.39, 3.89], [3.85, 4.72, 3.89], [2.49, 7.08, 3.9], [2.51, 10.19, 6.04], [6.57, 3.16, 6.0], [5.2, 5.52, 6.02], [3.84, 7.85, 6.06], [-5.62, 10.19, 6.05], [-1.55, 3.17, 6.01], [-2.91, 5.52, 6.0], [-4.27, 7.85, 6.04], [-2.91, 10.19, 6.05], [1.15, 3.13, 5.98], [-0.23, 5.53, 6.0], [-1.56, 7.86, 6.03], [-0.19, 10.19, 6.04], [3.87, 3.16, 6.04], [2.52, 5.52, 6.02], [1.15, 7.86, 6.03], [3.86, 9.42, 8.2], [7.93, 2.38, 8.14], [6.58, 4.72, 8.09], [5.2, 7.08, 8.17], [-4.27, 9.44, 8.19], [-0.2, 2.4, 8.17], [-1.57, 4.75, 8.1], [-2.92, 7.08, 8.13], [-1.55, 9.44, 8.17], [2.52, 2.4, 8.15], [1.14, 4.77, 8.02], [-0.24, 7.09, 8.14], [1.16, 9.43, 8.17], [5.24, 2.37, 8.15], [3.88, 4.74, 8.17], [2.51, 7.04, 8.18], [2.57, 10.23, 10.27], [6.66, 3.13, 10.19], [5.33, 5.44, 10.18], [3.84, 7.8, 10.29], [-5.56, 10.32, 10.35], [-1.48, 3.26, 10.21], [-2.94, 5.52, 10.16], [-4.33, 7.85, 10.23], [-2.98, 10.27, 10.21], [1.22, 3.26, 10.16], [-0.44, 5.75, 10.45], [-1.69, 7.95, 10.2], [-0.2, 10.16, 10.37], [3.95, 3.04, 10.18], [2.91, 5.31, 10.66], [1.1, 7.93, 10.23], [-4.97, 7.71, 12.11], [-2.92, 5.54, 12.16], [-2.05, 8.36, 12.14], [-0.89, 3.38, 12.13], [0.03, 6.24, 12.22], [0.8, 9.15, 12.01], [-4.18, 10.54, 12.02], [2.04, 4.12, 12.11], [2.89, 6.97, 12.05], [-7.06, 9.87, 11.98], [4.18, 1.95, 12.01], [4.95, 4.88, 12.11], [7.02, 2.69, 12.11], [-6.67, 8.19, 13.25], [-4.6, 6.03, 13.27], [-3.74, 8.9, 13.26], [-2.53, 3.84, 13.27], [-1.67, 6.72, 13.3], [-0.84, 9.63, 13.26], [-5.83, 11.05, 13.25], [0.4, 4.54, 13.31], [1.25, 7.48, 13.29], [2.07, 10.34, 13.23], [2.48, 2.4, 13.24], [3.3, 5.3, 13.34], [5.37, 3.16, 13.26], [-5.0, 7.7, 14.74], [-2.92, 5.53, 14.76], [-2.08, 8.42, 14.75], [-0.84, 3.35, 14.76], [0.0, 6.25, 14.78], [0.83, 9.15, 14.73], [-4.16, 10.57, 14.73], [2.06, 4.07, 14.77], [2.9, 6.99, 14.75], [-7.08, 9.85, 14.72], [-1.26, 11.3, 14.73], [4.97, 4.82, 14.76], [-3.76, 2.64, 14.74], [-6.66, 8.18, 16.14], [-4.59, 6.01, 16.14], [-3.75, 8.9, 16.14], [-2.51, 3.84, 16.14], [-1.67, 6.73, 16.15], [-0.84, 9.62, 16.14], [-5.83, 11.05, 16.14], [0.41, 4.56, 16.16], [1.24, 7.46, 16.16], [2.07, 10.34, 16.14], [2.49, 2.4, 16.15], [3.32, 5.29, 16.17], [5.4, 3.13, 16.15], [-5.0, 7.69, 17.54], [-2.92, 5.53, 17.52], [-2.07, 8.42, 17.54], [-0.84, 3.34, 17.54], [0.0, 6.25, 17.55], [0.83, 9.14, 17.56], [-4.16, 10.57, 17.56], [2.07, 4.07, 17.57], [2.9, 6.97, 17.57], [-7.08, 9.84, 17.56], [-1.26, 11.3, 17.56], [4.97, 4.81, 17.54], [-3.76, 2.64, 17.54], [1.29, 5.5, 9.77]]}, "notes_on_the_results": {"doubts": ["For N as an interstitial, at the interface: its lowest form also has Ru of the clean cell over 0.7 Å from any site, as when the guest pushes an atom aside or takes its place, or the other material flexes."]}, "run_times": ["search for forms and paths on the learned potential PET-MAD, 21 runs (96 to 188 atoms): 2 to 2,679 s each on 8 vCPUs (AMD EPYC, Intel Xeon).", "search for forms and paths on the learned potential PET-MAD (188 atoms): 2,591 s on 16 vCPUs (Intel Xeon).", "force constants on the learned potential PET-MAD, from which DFT's optimiser starts, 13 runs (187 to 188 atoms): 49 to 303 s each on 8 vCPUs (AMD EPYC, Intel Xeon).", "r²SCAN relaxations of forms, paths and saddles in the DFT code, 19 runs (187 to 188 atoms): 14 to 141 s each on one H100.", "r²SCAN single point, with a search for lower electronic states, in the DFT code, 12 runs (187 to 188 atoms): 81 to 146 s each on one H100.", "PBEsol stresses of the perfect crystal, for its lattice, in the DFT code (2 atoms): 13 s on 16 vCPUs (AMD EPYC).", "PBEsol single point, with a search for lower electronic states, in the DFT code, 5 runs (187 to 188 atoms): 42 to 80 s each on one H100.", "RPBE stresses of the perfect crystal, for its lattice, in the DFT code (2 atoms): 13 s on 16 vCPUs (AMD EPYC).", "RPBE single point, with a search for lower electronic states, in the DFT code, 5 runs (187 to 188 atoms): 46 to 85 s each on one H100.", "r²SCAN single point, with a search for lower electronic states, in the DFT code (187 atoms): 135 s on one H200.", "PBEsol single point, with a search for lower electronic states, in the DFT code (187 atoms): 78 s on one H200.", "RPBE single point, with a search for lower electronic states, in the DFT code (187 atoms): 97 s on one H200.", "r²SCAN relaxations of forms, paths and saddles in the DFT code, 5 runs (96 to 97 atoms): 153 to 1,008 s each on 8 vCPUs (AMD EPYC).", "r²SCAN single point, with a search for lower electronic states, in the DFT code, 4 runs (96 to 97 atoms): 584 to 807 s each on 8 vCPUs (AMD EPYC).", "PBEsol single point, with a search for lower electronic states, in the DFT code, 4 runs (96 to 97 atoms): 351 to 420 s each on 8 vCPUs (AMD EPYC).", "RPBE single point, with a search for lower electronic states, in the DFT code, 4 runs (96 to 97 atoms): 338 to 365 s each on 8 vCPUs (AMD EPYC)."]}